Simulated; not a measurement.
{"formula": "Bi2Cu3O8", "space_group": "P2_1/c", "property": "Bader charges", "method": {"name": "r²SCAN+U (U = 3 eV on Cu), with Bader's analysis of the density", "program": "our DFT code", "known_error": "In our tests on over 100 crystals, our DFT code's and VASP's mean charges of an element differed by 0.01 e in the median, and by about 0.3 e at most, in perchlorates, where our DFT code's match a calculation with all the electrons."}, "notes": ["Sites are numbered by element in the order of the structure's list, and are given only where an element's atoms differ by 0.05 e or more.", "A Bader charge is not an oxidation state: in a salt it's usually smaller, and in an alloy it also counts how the atoms share the space.", "Our own script averages the atoms' charges, and gives any maximum of the density on a bond between two like atoms of a non-metal or metalloid to those atoms.", "Electrons between the atoms, as in an electride, count as an atom's unless the density has a maximum there.", "The values leave out spin–orbit coupling."], "caution": "The crystal's structure or ground state is in some doubt; see the notes after the results.", "structure": {"cell": {"a": 5.567, "b": 11.413, "c": 5.479, "beta": 110.61}, "sites": [["Bi", "4e", 0.2842, 0.0985, 0.5794], ["Cu", "2a", 0, 0, 0], ["Cu", "4e", 0.2397, 0.7389, 0.2646], ["O", "4e", -0.0007, 0.2463, 0.5684], ["O", "4e", 0.1261, 0.5418, 0.2464], ["O", "4e", 0.3197, 0.5078, 0.7603], ["O", "4e", 0.4796, 0.7517, 0.0965]], "relaxed_in": "r²SCAN+U (U = 3 eV on Cu)", "starting_structure": "a guess, made by putting other elements into another crystal's structure, and relaxing or resizing it with learned potentials"}, "values": {"mean_charges_e": {"Bi": 2.18, "Cu": 1.26, "O": -1.02}, "charges_of_unlike_sites_e": {"O1": -0.97, "O2": -1.07, "O3": -1.05, "O4": -0.98}, "mean_basin_volumes_Å3": {"Bi": 16.1, "Cu": 9.4, "O": 12.8}}, "ground_state": {"method": "r²SCAN+U", "program": "our DFT code", "energy_above_hull_meV_per_atom": 131, "magnetic_order": "none"}, "notes_on_the_results": {"notes": ["The remaining notes are on the crystal's structure and ground state.", "Learned potentials relaxed some other structures of this formula and put them higher, and DFT didn't calculate them, so one may still be lower.", "The crystal comes out as a metal with its U, which suits insulators: a U favours moments, and an order of charges or orbitals that would open a gap can be missed."]}, "run_times": {"this_property": ["Our DFT code, r²SCAN+U single point with Bader charges (26 atoms, 288 k-points): 61 s on 16 vCPUs (AMD EPYC)."]}}